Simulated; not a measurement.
{"series": "Pairs of Cl on a site of O with a defect on a site of Ga in β-Ga2O3, at the charge +1", "what_changes": "the partner", "about": "These values are gathered from the members' own records, and the series may have further members that aren't given here. A pair of members is compared in the methods that have both. The methods disagree on it if two put it in opposite orders, each by more than any stated margin, and it's otherwise too close to tell if one is within that margin. Signs are counted likewise. A percentage is null where the mean size is within the margin. Agreement between methods doesn't show that they're right.", "quantities": [{"quantity": "the relaxation volume with the Fermi level tied to the conduction band's edge, in Å³", "methods_and_checks": ["Plane-wave PAW DFT, from supercells' stresses, with each method on its own lattice. Against measurements, and as a share of their mean size, HSE06 missed the volumes of 12 dopants in Si, Ge, GaAs and diamond by 20% on average, the pressure shifts of 16 levels in Si, Ge, GaAs and InP by 19%, and the traceless dipoles of 6 defects in Si and diamond by 26%, with every clear sign right. Most of those levels' shifts are largely the band's own. No other host was checked, and so no oxide or nitride."], "members": [{"member": "Be on a site of Ga", "HSE06": 10.7, "DD-r²SCAN": 11.0, "r²SCAN": 10.0}, {"member": "Ca on a site of Ga", "HSE06": 30.7, "DD-r²SCAN": 30.2, "HSEsol": 29.4}, {"member": "Fe on a site of Ga", "HSE06": 18.7, "DD-r²SCAN": 18.5, "r²SCAN": 18.6}, {"member": "Li on a site of Ga", "HSE06": 18.3, "DD-r²SCAN": 17.8, "r²SCAN": 17.7}, {"member": "Mg on a site of Ga", "HSE06": 20.9, "DD-r²SCAN": 20.6, "HSEsol": 20.1}, {"member": "Zn on a site of Ga", "HSE06": 20.6, "DD-r²SCAN": 20.0, "HSEsol": 19.8}], "agreement": {"margin": 0.7, "all methods": {"on_each_member's_sign": {"agree": 6, "disagree": 0}, "on_each_pair's_order": {"agree": 13, "disagree": 0, "too_close_to_tell": 2}}, "DD-r²SCAN against HSE06": {"on_each_member's_sign": {"agree": 6, "disagree": 0}, "on_each_pair's_order": {"agree": 13, "disagree": 0, "too_close_to_tell": 2}, "mean_difference": -0.3, "mean_absolute_difference_as_percent_of_the_mean_size": 2.0, "mean_absolute_difference_in_changes_between_members_as_percent_of_their_mean_size": 5.1}, "r²SCAN against HSE06": {"on_each_member's_sign": {"agree": 3, "disagree": 0}, "on_each_pair's_order": {"agree": 2, "disagree": 0, "too_close_to_tell": 1}, "mean_difference": -0.467, "mean_absolute_difference_as_percent_of_the_mean_size": 2.9, "mean_absolute_difference_in_changes_between_members_as_percent_of_their_mean_size": 7.5}, "HSEsol against HSE06": {"on_each_member's_sign": {"agree": 3, "disagree": 0}, "on_each_pair's_order": {"agree": 2, "disagree": 0, "too_close_to_tell": 1}, "mean_difference": -0.967, "mean_absolute_difference_as_percent_of_the_mean_size": 4.0, "mean_absolute_difference_in_changes_between_members_as_percent_of_their_mean_size": 5.0}}}]}